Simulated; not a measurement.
{"material": "Cmcm Hf₃AlN(021) on P2₁/m TiS₃(001)", "family": "metals on semiconductors and insulators", "design": {"substrate": "TiS3", "film": "Hf3AlN", "fit": 1}, "method": "One abrupt interface between two stoichiometric slabs in vacuum, at 0 K, with the film strained to the substrate. Indices are on the axes of each space group's standard setting. Each crystal was relaxed beforehand in r²SCAN+rVV10 in VASP. The learned potential PET-MAD ranked its faces and endings, and with D3 chose the arrangement, and but for magnetic metals and some other magnets set the film's thinning and inner displacements and each slab's far face, which DFT holds as they are. r²SCAN+rVV10 in our DFT code (PAW, 480 eV, dipole correction) relaxed up to 6 Å on each side of the interface, and the same atoms of each slab alone, for up to three pairs of endings. The values are those of the pair with the highest work of separation less the cost of its two cuts, which is the potential's less what the bare slabs gain in DFT. Band edges are those of the unstrained bulk crystals in HSE06, plus any spin–orbit shift from r²SCAN in VASP, lined up by the atoms' potentials in each slab's middle, and followed to the interface along any field there.", "check_against_measurements": {"summary": "The barriers were compared with published measurements on 249 pairs, whatever face was measured and with a pair's two barriers related by its measured gap, and were 0.45 eV off for electrons and 0.53 for holes (root mean square), with the largest misses on wide gaps. Their differences between two substrates under one metal beat predicting none, though for electrons only narrowly without the gaps of over 5 eV, but those between two metals on one substrate didn't: they were 0.44 eV off against 0.38, though 70% of those measured at 0.2 eV or more had the right sign. The works were compared with those of 62 pairs, mostly from liquid drops on ceramics or glass and then raised by 28% (the median by which the solid metals' calculated surface energies exceed their liquids' measured surface tensions), and were 0.76 J/m² too high on average, most of all on nitrides, SiC and diamond, and their differences were worse than predicting none (1.04 against 0.54 J/m²). The dipole is unchecked. Where two metals' barriers were calculated to differ by 0.65 eV or more, the measured difference was typically a third of that, so a ranking of metals is the calculation's, and may not hold in real contacts. The 25 electron barriers that were calculated at 0.6 eV or less, with 1.5 eV or more for holes, were 0.5 eV too low on average. About a fifth of the library was added after this comparison: most of its magnets, ordered alloys and semimetals, every crystal of over 24 atoms, and those with Pr, Nd or a noble gas. Eleven electron barriers with those metals, seven of them Cr's, were then 0.77 eV off, or 0.43 without Cr on BN, which was 2.2 eV too low. Three more were stopped unfinished.", "properties": {"electron barrier": {"bar": "missed, with an error in a change of substrate of 0.63 eV, against a bar of 0.40 and 1.31 for predicting no change", "least_change_taken_as_resolved": "0.65 eV"}, "hole barrier": {"bar": "missed, with an error in a change of substrate of 0.80 eV, against a bar of 0.40 and 1.71 for predicting no change", "least_change_taken_as_resolved": "0.8 eV"}}, "failed": {"a barrier's change between two metals on one substrate": "an error of 0.44 eV, against a bar of 0.40 and 0.38 for predicting no change", "work of separation": "an error in a change of 1.04 J/m², against a bar of 0.45 and 0.54 for predicting no change"}}, "known_limit": "Against measurements of liquid metals on crystals with a gap, this method's works of separation did worse than predicting no change. They are those of ideal, clean faces, and can be many times the measured ones, above all on diamond, SiC and nitrides.", "warnings": ["Nothing tests how far the two crystals would react in time, or whether this interface could be grown. Other faces, endings or oxygen contents can give very different values."], "caution": "Some of these results are doubtful; see the notes after them.", "substrate": {"formula": "TiS3", "space_group": "P2_1/m", "lattice_lengths_A": [4.988, 3.403, 8.81], "face": "(001)", "cells_in_the_ending": 1, "outer_planes_before_relaxing": "S₂, Ti at 1.5 Å, S at 2.4 Å", "on_the_relaxed_bare_face": "each element's outermost atom lies at a depth of 0.0 Å for S and 1.5 Å for Ti", "hse06_gap_eV": 1.09, "r2scan_rvv10_gap_without_spin_orbit_coupling_eV": 0.49, "spin_orbit_coupling_included": false, "bare_ionisation_energy_eV": 5.85, "bare_electron_affinity_eV": 4.76}, "film": {"formula": "Hf3AlN", "space_group": "Cmcm", "lattice_lengths_A": [3.295, 11.325, 8.834], "face": "(021)", "cells_in_the_ending": 1, "outer_planes_before_relaxing": "Hf, Hf₂Al at 0.5 Å, N at 1.6 Å, Hf₂Al at 2.7 Å", "on_the_relaxed_bare_face": "each element's outermost atom lies at a depth of 0.0 Å for Hf, 0.2 Å for Al and 1.6 Å for N", "note": "The lattice lengths are the unstrained crystal's, and the bare levels the strained film's.", "bare_work_function_eV": 4.21}, "fit": "3 cells of Hf₃AlN(021) on 6 of TiS₃(001), with [100] along [100], in 101.8 Å² and 234 atoms; the film is strained by +0.9% and −2.7% in the plane and +0.5% along its normal", "values": {"electron_barrier_eV": 0.05, "hole_barrier_eV": 1.04, "work_of_separation_J_per_m2": 2.69, "shortest_distance_across_A": 2.35, "interface_dipole_eV": -0.6}, "standard_errors": {"electron_barrier_eV": 0.2, "hole_barrier_eV": 0.2, "interface_dipole_eV": 0.2}, "definitions": {"electron_barrier_eV": "The substrate's conduction edge less the Fermi level.", "hole_barrier_eV": "The Fermi level less the substrate's valence edge.", "work_of_separation_J_per_m2": "The energy to part the interface into two relaxed slabs, with the film still strained.", "shortest_distance_across_A": "The shortest distance between an atom of the substrate and one of the film.", "interface_dipole_eV": "How far joining raises the film's levels against the substrate's, from where a common vacuum level puts them.", "standard_errors": "Rough allowances for tied endings, a field in a slab, charge in r²SCAN's bands or a semimetal's gap on the k-mesh. They aren't statistical, and leave out the method's own error."}, "search": ["the learned potential PET-MAD, with D3's dispersion, relaxed 30 placings of 3 pairs of endings, and has a work of separation of 2.88 J/m² for this one", "TiS₃ ends, before relaxing and in one cell of its face, in S₂, Ti at 1.5 Å, S at 2.4 Å", "Hf₃AlN ends, before relaxing and in one cell of its face, in Hf, Hf₂Al at 0.5 Å, N at 1.6 Å, Hf₂Al at 2.7 Å"], "other_endings": ["in the same DFT with Hf₃AlN ending in N, Hf₂Al at 1.1 Å, Hf at 1.6 Å, N at 2.4 Å, which ranks 0.53 J/m² behind: electron barrier 0.11 eV, hole barrier 0.97 eV, dipole −0.40 eV and work of separation 2.28 J/m², with a bare work function of 4.48 eV for Hf₃AlN and Al–S nearest across (its joined cell's furthest atom, of S, moved 2.69 Å; less sure, for charge in r²SCAN's own bands, a rearranged joined cell and the start of a reaction or of mixing)", "in the same DFT with Hf₃AlN ending in N, Hf at 0.8 Å, Hf₂Al at 1.3 Å, N at 2.4 Å, which ranks 1.26 J/m² behind: electron barrier 0.07 eV, hole barrier 1.02 eV, dipole −0.26 eV and work of separation 1.43 J/m², with a bare work function of 4.56 eV for Hf₃AlN and Al–S nearest across (its joined cell's furthest atom, of S, moved 1.13 Å; less sure, for charge in r²SCAN's own bands)"], "bonding": "shortest distance across 2.35 Å (Al–S, the film's atom first); contacts within 1.17 times their covalent radii and 0.7 Å of both atoms' shortest: Al–S 5.9 per nm² at 2.35–2.62 Å, Hf–S 22.6 per nm² at 2.41–2.83 Å, Hf–Ti 1.0 per nm² at 3.17 Å", "structure": {"cell_A": [[0.0, 9.976, 0.0], [-10.209, -4.988, 0.0], [0.0, 0.0, 51.84]], "symbols": "S S Ti S S Ti S S S S Ti S S Ti S S S S Ti S S Ti S S S S Ti S S Ti S S S S Ti S S Ti S S S S Ti S S Ti S S S S Ti S S Ti S S S S Ti S S Ti S S S S Ti S S Ti S S S S Ti S S Ti S S S S Ti S S Ti S S S S Ti S S Ti S S S S Ti S S Ti S S S S Ti S S Ti S S S S Ti S S Ti S S S S Ti S S Ti S S S S Ti S S Ti S S S S Ti S S Ti S S N Hf Al Hf Hf N Hf Hf Al Hf N Hf Al Hf Hf N Hf Hf Al Hf N Hf Al Hf Hf N Hf Hf Al Hf N Hf Al Hf Hf N Hf Hf Al Hf N Hf Al Hf Hf N Hf Hf Al Hf N Hf Al Hf Hf N Hf Hf Al Hf N Hf Al Hf Hf N Hf Hf Al Hf N Hf Al Hf Hf N Hf Hf Al Hf N Hf Al Hf Hf N Hf Hf Al Hf", "substrate_atoms": 144, "positions_from_the_learned_potential_A": [[-5.95, 4.88, 6.8], [-5.96, 1.92, 6.81], [-4.25, 0.9, 8.3], [-4.25, 3.4, 9.2], [-5.95, 0.9, 10.07], [-5.96, 3.39, 10.96], [-4.25, 2.37, 12.45], [-4.25, 4.4, 12.48], [-5.96, 1.03, 15.51], [-5.96, 3.06, 15.54], [-4.25, 2.03, 17.03], [-4.25, 4.53, 17.93], [-5.96, 2.03, 18.8], [-5.96, 4.53, 19.7], [-4.25, 3.51, 21.19], [-4.25, 0.55, 21.22], [-5.96, 2.17, 24.25], [-5.96, 4.2, 24.28], [-4.25, 3.17, 25.77], [-4.23, 0.67, 26.58], [-5.99, 3.09, 27.59], [-5.84, 0.56, 28.41], [-4.51, 4.2, 30.2], [-4.15, 1.67, 29.77], [-5.95, -0.11, 6.8], [-5.96, 6.91, 6.81], [-4.25, 5.89, 8.3], [-4.25, -1.59, 9.2], [-5.95, 5.89, 10.07], [-5.96, -1.59, 10.96], [-4.25, 7.36, 12.45], [-4.25, -0.59, 12.48], [-5.96, 6.02, 15.51], [-5.96, -1.93, 15.54], [-4.25, 7.02, 17.03], [-4.25, -0.46, 17.93], [-5.96, 7.02, 18.8], [-5.96, -0.46, 19.7], [-4.25, -1.48, 21.19], [-4.25, 5.53, 21.22], [-5.96, -2.82, 24.25], [-5.96, -0.79, 24.28], [-4.25, -1.82, 25.77], [-4.34, 5.64, 26.79], [-5.98, -1.8, 27.57], [-5.98, 5.58, 28.6], [-3.83, -0.41, 29.69], [-4.45, 7.01, 29.93], [-2.55, 4.88, 6.8], [-2.56, 1.92, 6.81], [-0.85, 0.9, 8.3], [-0.85, 3.4, 9.2], [-2.55, 0.9, 10.07], [-2.55, 3.39, 10.96], [-0.85, 2.37, 12.45], [-0.85, 4.4, 12.48], [-2.55, 1.03, 15.51], [-2.55, 3.06, 15.54], [-0.85, 2.03, 17.03], [-0.85, 4.53, 17.93], [-2.55, 2.03, 18.8], [-2.55, 4.53, 19.7], [-0.85, 3.51, 21.19], [-0.85, 0.55, 21.22], [-2.55, 2.17, 24.25], [-2.55, 4.2, 24.28], [-0.85, 3.17, 25.77], [-0.7, 0.7, 26.64], [-2.55, 3.19, 27.56], [-2.47, 0.76, 28.19], [-0.95, 4.27, 30.53], [-0.88, 1.8, 29.99], [-2.55, -0.11, 6.8], [-2.56, 6.91, 6.81], [-0.85, 5.89, 8.3], [-0.85, 8.39, 9.2], [-2.55, 5.89, 10.07], [-2.55, 8.38, 10.96], [-0.85, 7.36, 12.45], [-0.85, 9.39, 12.48], [-2.55, 6.02, 15.51], [-2.55, 8.05, 15.54], [-0.85, 7.02, 17.03], [-0.85, 9.52, 17.93], [-2.55, 7.02, 18.8], [-2.55, -0.46, 19.7], [-0.85, 8.49, 21.19], [-0.85, 5.53, 21.22], [-2.55, 7.16, 24.25], [-2.55, -0.79, 24.28], [-0.85, 8.16, 25.77], [-1.15, 5.67, 26.73], [-2.52, 8.15, 27.53], [-2.88, 5.61, 28.66], [-0.73, -0.31, 29.93], [-1.14, 7.18, 30.6], [-9.35, -0.11, 6.8], [-9.36, -3.07, 6.81], [-7.66, 5.89, 8.3], [-7.66, -1.59, 9.2], [-9.36, -4.09, 10.07], [-9.36, -1.59, 10.96], [-7.66, -2.62, 12.45], [-7.66, -0.59, 12.48], [-9.36, -3.96, 15.51], [-9.36, -1.93, 15.54], [-7.66, -2.95, 17.03], [-7.66, -0.46, 17.93], [-9.36, -2.95, 18.8], [-9.36, -0.46, 19.7], [-7.66, -1.48, 21.19], [-7.66, 5.53, 21.22], [-9.36, -2.82, 24.25], [-9.36, -0.79, 24.28], [-7.66, -1.82, 25.77], [-7.59, 5.65, 26.75], [-9.36, -1.76, 27.54], [-9.23, -4.25, 28.5], [-6.27, -0.55, 30.72], [-7.89, -2.8, 30.03], [-9.35, 4.88, 6.8], [-9.36, 1.92, 6.81], [-7.66, 0.9, 8.3], [-7.66, 3.4, 9.2], [-9.36, 0.9, 10.07], [-9.36, 3.39, 10.96], [-7.66, 2.37, 12.45], [-7.66, 4.4, 12.48], [-9.36, 1.03, 15.51], [-9.36, 3.06, 15.54], [-7.66, 2.03, 17.03], [-7.66, 4.53, 17.93], [-9.36, 2.03, 18.8], [-9.36, 4.53, 19.7], [-7.66, 3.51, 21.19], [-7.66, 0.55, 21.22], [-9.36, 2.17, 24.25], [-9.36, 4.2, 24.28], [-7.66, 3.17, 25.77], [-7.44, 0.66, 26.49], [-9.37, 3.13, 27.53], [-9.32, 0.69, 27.73], [-7.78, 4.14, 30.15], [-8.27, 1.01, 29.71], [-10.2, 2.45, 45.04], [-1.93, 7.44, 44.54], [-6.69, -2.53, 44.23], [-4.46, 5.78, 43.8], [-9.57, 0.79, 44.05], [-3.35, 7.45, 42.81], [-7.32, 5.78, 41.95], [-2.21, 5.78, 41.86], [-10.16, 2.46, 41.69], [-4.83, 7.45, 41.2], [-6.93, -2.53, 40.5], [-9.01, 0.79, 39.72], [-3.65, 5.79, 39.31], [-1.41, 7.44, 39.12], [-6.48, 5.78, 39.05], [-0.33, 5.78, 38.09], [-4.38, 7.45, 37.14], [-9.45, 2.46, 37.07], [-7.21, -2.56, 36.88], [-1.85, 5.79, 36.44], [-3.95, 5.78, 35.67], [-6.04, 5.78, 34.92], [-0.67, 7.51, 34.58], [-8.69, 0.78, 34.33], [-3.52, 7.44, 34.22], [-7.52, -0.91, 33.34], [-1.22, 5.72, 32.58], [-6.34, -2.59, 32.2], [-3.98, 5.82, 31.89], [-8.95, 2.44, 31.65], [-10.2, -0.87, 45.04], [-1.93, 4.12, 44.54], [-6.69, 4.12, 44.23], [-4.46, 2.46, 43.8], [-9.57, -2.53, 44.05], [-3.35, 4.12, 42.81], [-7.32, 2.45, 41.95], [-2.21, 2.46, 41.86], [-10.16, -0.87, 41.69], [-4.83, 4.12, 41.2], [-6.93, 4.12, 40.5], [-9.01, -2.53, 39.72], [-3.65, 2.46, 39.31], [-1.41, 4.12, 39.12], [-6.48, 2.45, 39.05], [-0.33, 2.46, 38.09], [-4.38, 4.12, 37.14], [-9.45, -0.86, 37.07], [-7.22, 4.17, 36.9], [-1.87, 2.43, 36.48], [-3.96, 2.46, 35.69], [-6.08, 2.52, 35.05], [-0.67, 4.05, 34.64], [-8.65, -2.54, 34.26], [-3.5, 4.12, 34.23], [-7.53, 5.78, 33.21], [-1.26, 2.56, 32.4], [-6.34, 4.14, 32.24], [-4.09, 2.35, 32.01], [-8.75, -0.8, 31.5], [-10.2, -4.2, 45.04], [-1.93, 0.79, 44.54], [-6.69, 0.79, 44.23], [-4.46, -0.87, 43.8], [-9.57, 4.12, 44.05], [-3.35, 0.8, 42.81], [-7.32, -0.87, 41.95], [-2.21, -0.87, 41.86], [-10.16, -4.19, 41.69], [-4.83, 0.8, 41.2], [-6.93, 0.79, 40.5], [-9.01, 4.12, 39.72], [-3.65, -0.86, 39.31], [-1.41, 0.79, 39.12], [-6.48, -0.87, 39.05], [-0.33, 9.11, 38.09], [-4.38, 0.8, 37.14], [-9.45, -4.19, 37.07], [-7.22, 0.78, 36.9], [-1.86, -0.84, 36.47], [-3.95, -0.87, 35.69], [-6.05, -0.91, 34.99], [-0.7, 0.78, 34.47], [-8.63, 4.15, 34.32], [-3.53, 0.8, 34.24], [-7.55, 2.54, 33.35], [-1.34, 9.0, 32.35], [-6.33, 0.91, 32.65], [-4.13, -0.75, 32.08], [-9.15, -4.23, 31.65]], "relaxed_positions_A": [[-5.95, 4.88, 6.8], [-5.96, 1.92, 6.81], [-4.25, 0.9, 8.3], [-4.25, 3.4, 9.2], [-5.95, 0.9, 10.07], [-5.96, 3.39, 10.96], [-4.25, 2.37, 12.45], [-4.25, 4.4, 12.48], [-5.96, 1.03, 15.51], [-5.96, 3.06, 15.54], [-4.25, 2.03, 17.03], [-4.25, 4.53, 17.93], [-5.96, 2.03, 18.8], [-5.96, 4.53, 19.7], [-4.25, 3.51, 21.19], [-4.25, 0.55, 21.22], [-5.96, 2.17, 24.25], [-5.96, 4.2, 24.28], [-4.25, 3.17, 25.77], [-4.24, 0.66, 26.62], [-6.0, 3.1, 27.59], [-5.87, 0.58, 28.47], [-4.54, 4.21, 30.18], [-4.11, 1.69, 29.75], [-5.95, -0.11, 6.8], [-5.96, 6.91, 6.81], [-4.25, 5.89, 8.3], [-4.25, -1.59, 9.2], [-5.95, 5.89, 10.07], [-5.96, -1.59, 10.96], [-4.25, 7.36, 12.45], [-4.25, -0.59, 12.48], [-5.96, 6.02, 15.51], [-5.96, -1.93, 15.54], [-4.25, 7.02, 17.03], [-4.25, -0.46, 17.93], [-5.96, 7.02, 18.8], [-5.96, -0.46, 19.7], [-4.25, -1.48, 21.19], [-4.25, 5.53, 21.22], [-5.96, -2.82, 24.25], [-5.96, -0.79, 24.28], [-4.25, -1.82, 25.77], [-4.34, 5.65, 26.83], [-5.98, -1.79, 27.58], [-5.99, 5.59, 28.63], [-3.84, -0.4, 29.71], [-4.52, 7.0, 30.02], [-2.55, 4.88, 6.8], [-2.56, 1.92, 6.81], [-0.85, 0.9, 8.3], [-0.85, 3.4, 9.2], [-2.55, 0.9, 10.07], [-2.55, 3.39, 10.96], [-0.85, 2.37, 12.45], [-0.85, 4.4, 12.48], [-2.55, 1.03, 15.51], [-2.55, 3.06, 15.54], [-0.85, 2.03, 17.03], [-0.85, 4.53, 17.93], [-2.55, 2.03, 18.8], [-2.55, 4.53, 19.7], [-0.85, 3.51, 21.19], [-0.85, 0.55, 21.22], [-2.55, 2.17, 24.25], [-2.55, 4.2, 24.28], [-0.85, 3.17, 25.77], [-0.71, 0.71, 26.61], [-2.55, 3.19, 27.56], [-2.44, 0.75, 28.2], [-0.97, 4.31, 30.53], [-0.89, 1.81, 29.95], [-2.55, -0.11, 6.8], [-2.56, 6.91, 6.81], [-0.85, 5.89, 8.3], [-0.85, 8.39, 9.2], [-2.55, 5.89, 10.07], [-2.55, 8.38, 10.96], [-0.85, 7.36, 12.45], [-0.85, 9.39, 12.48], [-2.55, 6.02, 15.51], [-2.55, 8.05, 15.54], [-0.85, 7.02, 17.03], [-0.85, 9.52, 17.93], [-2.55, 7.02, 18.8], [-2.55, -0.46, 19.7], [-0.85, 8.49, 21.19], [-0.85, 5.53, 21.22], [-2.55, 7.16, 24.25], [-2.55, -0.79, 24.28], [-0.85, 8.16, 25.77], [-1.17, 5.67, 26.74], [-2.53, 8.15, 27.53], [-2.89, 5.64, 28.74], [-0.77, -0.29, 29.94], [-1.07, 7.19, 30.55], [-9.35, -0.11, 6.8], [-9.36, -3.07, 6.81], [-7.66, 5.89, 8.3], [-7.66, -1.59, 9.2], [-9.36, -4.09, 10.07], [-9.36, -1.59, 10.96], [-7.66, -2.62, 12.45], [-7.66, -0.59, 12.48], [-9.36, -3.96, 15.51], [-9.36, -1.93, 15.54], [-7.66, -2.95, 17.03], [-7.66, -0.46, 17.93], [-9.36, -2.95, 18.8], [-9.36, -0.46, 19.7], [-7.66, -1.48, 21.19], [-7.66, 5.53, 21.22], [-9.36, -2.82, 24.25], [-9.36, -0.79, 24.28], [-7.66, -1.82, 25.77], [-7.61, 5.65, 26.76], [-9.37, -1.77, 27.54], [-9.28, -4.25, 28.48], [-6.3, -0.55, 30.7], [-7.92, -2.82, 29.99], [-9.35, 4.88, 6.8], [-9.36, 1.92, 6.81], [-7.66, 0.9, 8.3], [-7.66, 3.4, 9.2], [-9.36, 0.9, 10.07], [-9.36, 3.39, 10.96], [-7.66, 2.37, 12.45], [-7.66, 4.4, 12.48], [-9.36, 1.03, 15.51], [-9.36, 3.06, 15.54], [-7.66, 2.03, 17.03], [-7.66, 4.53, 17.93], [-9.36, 2.03, 18.8], [-9.36, 4.53, 19.7], [-7.66, 3.51, 21.19], [-7.66, 0.55, 21.22], [-9.36, 2.17, 24.25], [-9.36, 4.2, 24.28], [-7.66, 3.17, 25.77], [-7.42, 0.66, 26.49], [-9.38, 3.15, 27.53], [-9.31, 0.7, 27.69], [-7.82, 4.15, 30.15], [-8.33, 1.01, 29.69], [-10.15, 2.46, 45.06], [-1.89, 7.46, 44.56], [-6.64, -2.52, 44.25], [-4.41, 5.79, 43.82], [-9.52, 0.8, 44.08], [-3.31, 7.46, 42.84], [-7.28, 5.79, 41.97], [-2.16, 5.79, 41.89], [-10.11, 2.47, 41.71], [-4.78, 7.46, 41.22], [-6.89, -2.52, 40.52], [-8.96, 0.8, 39.75], [-3.61, 5.8, 39.33], [-1.36, 7.46, 39.14], [-6.43, 5.79, 39.07], [-0.28, 5.8, 38.12], [-4.33, 7.46, 37.16], [-9.4, 2.47, 37.09], [-7.17, -2.54, 36.89], [-1.81, 5.8, 36.47], [-3.91, 5.8, 35.68], [-5.99, 5.79, 34.92], [-0.65, 7.51, 34.58], [-8.67, 0.78, 34.36], [-3.5, 7.48, 34.21], [-7.53, -0.89, 33.34], [-1.22, 5.75, 32.55], [-6.31, -2.6, 32.18], [-3.98, 5.75, 31.94], [-8.92, 2.44, 31.67], [-10.15, -0.86, 45.06], [-1.89, 4.13, 44.56], [-6.64, 4.13, 44.25], [-4.41, 2.47, 43.82], [-9.52, -2.52, 44.08], [-3.31, 4.13, 42.84], [-7.28, 2.47, 41.97], [-2.16, 2.47, 41.89], [-10.11, -0.86, 41.71], [-4.78, 4.13, 41.22], [-6.89, 4.13, 40.52], [-8.96, -2.52, 39.75], [-3.61, 2.47, 39.33], [-1.36, 4.13, 39.14], [-6.43, 2.46, 39.07], [-0.28, 2.47, 38.12], [-4.33, 4.14, 37.16], [-9.4, -0.85, 37.09], [-7.17, 4.18, 36.91], [-1.82, 2.44, 36.49], [-3.91, 2.47, 35.71], [-6.02, 2.54, 35.05], [-0.65, 4.07, 34.62], [-8.6, -2.52, 34.28], [-3.47, 4.11, 34.24], [-7.53, 5.78, 33.21], [-1.28, 2.57, 32.38], [-6.34, 4.13, 32.25], [-4.11, 2.38, 32.0], [-8.77, -0.81, 31.51], [-10.15, -4.19, 45.06], [-1.89, 0.8, 44.56], [-6.64, 0.8, 44.25], [-4.41, -0.86, 43.82], [-9.52, 4.13, 44.08], [-3.31, 0.81, 42.84], [-7.28, -0.86, 41.97], [-2.16, -0.86, 41.89], [-10.11, -4.18, 41.71], [-4.78, 0.81, 41.22], [-6.89, 0.8, 40.52], [-8.96, 4.13, 39.75], [-3.61, -0.85, 39.33], [-1.36, 0.81, 39.14], [-6.43, -0.86, 39.07], [-0.28, 9.12, 38.12], [-4.33, 0.81, 37.16], [-9.4, -4.18, 37.09], [-7.17, 0.8, 36.91], [-1.81, -0.83, 36.48], [-3.91, -0.85, 35.7], [-6.02, -0.9, 34.98], [-0.67, 0.8, 34.46], [-8.6, 4.16, 34.35], [-3.52, 0.82, 34.25], [-7.54, 2.55, 33.38], [-1.32, 8.98, 32.34], [-6.36, 0.91, 32.61], [-4.12, -0.72, 32.08], [-9.15, -4.23, 31.65]], "largest_force_eV_per_A": 0.039}, "notes_on_the_results": {"warnings": ["The Fermi level has reached r²SCAN's own conduction band, whose carriers hold it back, so the barriers are less sure. The edges are read just behind the relaxed atoms.", "The joined cell has rearranged, moving an atom of S in TiS₃ by 1.6 Å, and another search could end elsewhere.", "The crystals have begun to react or mix, and the values include that. These atoms have lost at least half of their shortest bonds to their own crystal, and are bonded to the other: 1 S of TiS₃ (from S to Al) and 4 S of TiS₃ (from S to Hf)."]}, "run_times": ["structure search with the learned potential PET-MAD and D3 (234 atoms): 584 s on 16 vCPUs (AMD EPYC).", "r²SCAN+rVV10 potentials and edges of a bulk crystal in our DFT code (8 atoms): 4 s on 16 vCPUs (AMD EPYC).", "HSE06 band edges of a bulk crystal in our DFT code (8 atoms): 6 s on 16 vCPUs (AMD EPYC).", "r²SCAN+rVV10 relaxation of a slab in our DFT code, 7 runs (90 to 234 atoms): 142 to 3,174 s each on 16 vCPUs (AMD EPYC, Intel Xeon).", "r²SCAN+rVV10 single point of a slab in our DFT code, 3 runs (234 atoms): 435 to 509 s each on 60 vCPUs (AMD EPYC, Intel Xeon).", "r²SCAN+rVV10 single point of a slab in our DFT code, 4 runs (90 to 144 atoms): 125 to 201 s each on 16 vCPUs (AMD EPYC, Intel Xeon)."]}